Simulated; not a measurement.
{"series": "The wires of Ni (fcc) along [111]", "what_changes": "the diameter, and with it the cross-section's shape and any surplus element", "about": "These values are gathered from the members' own records, and the series may have further members that aren't given here. A pair of members is compared in the methods that have both. The methods disagree on it if two put it in opposite orders, each by more than any stated margin, and it's otherwise too close to tell if one is within that margin. Signs are counted likewise. A percentage is null where the mean size is within the margin. Agreement between methods doesn't show that they're right.", "quantities": [{"quantity": "the ballistic conductance per area along [111], in 1/(fΩ m²)", "methods_and_checks": ["Plane-wave DFT in VASP, for perfect, free-standing cuts through the crystal, relaxed in PBEsol in their shortest repeat, and scaled to each other method's lattice. Sizes are nominal. The ballistic conductance counts the open channels at 300 K, and isn't a resistivity. It hasn't been checked against measurements."], "members": [{"member": "0.47 nm, of Ni10", "note": "A start with moments didn't settle or gave no result, so a lower magnetic state may be missed. In r²SCAN and RPBE the conductance changes by over half within 0.1 eV of the chemical potential, so a small error in the levels would move it much.", "PBEsol": 1.21, "r²SCAN": 0.932, "RPBE": 1.03}, {"member": "0.56 nm, of Ni14", "note": "A start with moments didn't settle or gave no result, so a lower magnetic state may be missed. In r²SCAN the conductance changes by over half within 0.1 eV of the chemical potential, so a small error in the levels would move it much.", "PBEsol": 0.781, "r²SCAN": 0.597, "RPBE": 0.66}], "agreement": {"margin": 0.05, "all methods": {"on_each_member's_sign": {"agree": 2, "disagree": 0}, "on_each_pair's_order": {"agree": 1, "disagree": 0}}, "r²SCAN against PBEsol": {"on_each_member's_sign": {"agree": 2, "disagree": 0}, "on_each_pair's_order": {"agree": 1, "disagree": 0}, "mean_difference": -0.231, "mean_absolute_difference_as_percent_of_the_mean_size": 23.2, "mean_absolute_difference_in_changes_between_members_as_percent_of_their_mean_size": 21.9}, "RPBE against PBEsol": {"on_each_member's_sign": {"agree": 2, "disagree": 0}, "on_each_pair's_order": {"agree": 1, "disagree": 0}, "mean_difference": -0.15, "mean_absolute_difference_as_percent_of_the_mean_size": 15.1, "mean_absolute_difference_in_changes_between_members_as_percent_of_their_mean_size": 13.8}}}, {"quantity": "the excess energy over the bulk and any surplus element, for the nominal surface, in J/m²", "methods_and_checks": ["Plane-wave DFT in VASP, for perfect, free-standing cuts through the crystal, relaxed in PBEsol in their shortest repeat, and scaled to each other method's lattice. Sizes are nominal. The ballistic conductance counts the open channels at 300 K, and isn't a resistivity. It hasn't been checked against measurements."], "members": [{"member": "0.47 nm, of Ni10", "note": "A start with moments didn't settle or gave no result, so a lower magnetic state may be missed. In r²SCAN and RPBE the conductance changes by over half within 0.1 eV of the chemical potential, so a small error in the levels would move it much.", "PBEsol": 2.87, "r²SCAN": 2.64, "RPBE": 2.09}, {"member": "0.56 nm, of Ni14", "note": "A start with moments didn't settle or gave no result, so a lower magnetic state may be missed. In r²SCAN the conductance changes by over half within 0.1 eV of the chemical potential, so a small error in the levels would move it much.", "PBEsol": 2.96, "r²SCAN": 2.74, "RPBE": 2.16}], "agreement": {"margin": 0.03, "all methods": {"on_each_member's_sign": {"agree": 2, "disagree": 0}, "on_each_pair's_order": {"agree": 1, "disagree": 0}}, "r²SCAN against PBEsol": {"on_each_member's_sign": {"agree": 2, "disagree": 0}, "on_each_pair's_order": {"agree": 1, "disagree": 0}, "mean_difference": -0.225, "mean_absolute_difference_as_percent_of_the_mean_size": 7.7, "mean_absolute_difference_in_changes_between_members_as_percent_of_their_mean_size": 11.1}, "RPBE against PBEsol": {"on_each_member's_sign": {"agree": 2, "disagree": 0}, "on_each_pair's_order": {"agree": 1, "disagree": 0}, "mean_difference": -0.79, "mean_absolute_difference_as_percent_of_the_mean_size": 27.1, "mean_absolute_difference_in_changes_between_members_as_percent_of_their_mean_size": 22.2}}}]}